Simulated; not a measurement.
{"formula": "FrAlS3", "space_group": "P2_1/c", "property": "Bader charges", "method": {"name": "r²SCAN+rVV10, with Bader's analysis of the density", "program": "our DFT code", "known_error": "In our tests on over 100 crystals, our DFT code's and VASP's mean charges of an element differed by 0.01 e in the median, and by about 0.3 e at most, in perchlorates, where our DFT code's match a calculation with all the electrons."}, "notes": ["Sites are numbered by element in the order of the structure's list, and are given only where an element's atoms differ by 0.05 e or more.", "A Bader charge is not an oxidation state: in a salt it's usually smaller, and in an alloy it also counts how the atoms share the space.", "Our own script averages the atoms' charges, and gives any maximum of the density on a bond between two like atoms of a non-metal or metalloid to those atoms.", "The values leave out spin–orbit coupling.", "The remaining notes are on the crystal's structure and ground state.", "Nearly all the compounds of Fr from which the hull is built are copies of like elements' compounds, so a missing competing phase is likelier than usual.", "The gap in r²SCAN+rVV10 is typically 20 to 30% too narrow, by our tests."], "values": {"mean_charges_e": {"Fr": 0.85, "Al": 2.34, "S": -1.06}, "charges_of_unlike_sites_e": {"S1": -0.8, "S2": -0.81, "S3": -1.57}, "mean_basin_volumes_Å3": {"Fr": 42.0, "Al": 5.0, "S": 32.3}}, "structure": {"cell": {"a": 7.596, "b": 12.637, "c": 6.278, "beta": 107.39}, "sites": [["Fr", "4e", 0.243, 0.083, 0.2085], ["Al", "4e", 0.3101, 0.7305, 0.3685], ["S", "4e", 0.057, 0.6756, 0.8811], ["S", "4e", 0.2043, 0.5848, 0.1598], ["S", "4e", 0.4801, 0.6734, 0.7035]], "relaxed_in": "r²SCAN+rVV10", "starting_structure": "a guess, made by putting other elements into another crystal's structure, with its cell estimated from like compounds, by learned potentials and a fit to DFT's volumes"}, "ground_state": {"method": "r²SCAN+rVV10", "program": "our DFT code", "energy_above_hull_meV_per_atom": 19, "magnetic_order": "none"}, "run_times": {"this_property": ["Our DFT code, r²SCAN+rVV10 single point with Bader charges (20 atoms, 90 k-points): 13 s on 16 vCPUs (AMD EPYC)."]}}